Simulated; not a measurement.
{"series": "Adsorption of the hydrides of Ge, As, Se and Br on hydroxylated bixbyite In₂O₃(111), with 3.4 bridging OH per nm²", "what_changes": "the element", "about": "These values are gathered from the members' own records, and the series may have further members that aren't given here. A pair of members is compared in the methods that have both. The methods disagree on it if two put it in opposite orders, each by more than any stated margin, and it's otherwise too close to tell if one is within that margin. Signs are counted likewise. A percentage is null where the mean size is within the margin. Agreement between methods doesn't show that they're right.", "quantities": [{"quantity": "adsorption energy, in eV", "methods_and_checks": ["Plane-wave PAW DFT, with one adsorbate in a periodic slab's cell. A learned potential proposed the poses, r²SCAN+rVV10 relaxed the best, and the other functionals took its lowest structure, which they relaxed again on metals and left as it was elsewhere, so another form may be lower in them. Each value is for the lowest structure found in which the adsorbate stays whole, counted from the clean slab and the free adsorbate, and is negative for binding. A member that reacted in every start, or in effect in its lowest structure, is missing. Reactions weren't searched for and no barrier was calculated, so a member with no remark on a lower product may be only metastable too. Members can also differ in their cell, as each one's coverage shows, and unlike surfaces in their slab's thickness and in how fully they're ended."], "members": [{"member": "GeH4", "note": "0.6 per nm²; no bond to the surface; its class is unchecked against measurements", "r²SCAN+rVV10": -0.41, "rev-vdW-DF2": -0.3, "RPBE-D3": -0.26, "HSE06-D3": -0.47, "ωB97M-V": -0.42}, {"member": "AsH3", "note": "0.6 per nm²; As bonded to the surface's In at 2.89 Å; its class is unchecked against measurements; its own record has a doubt", "r²SCAN+rVV10": -0.55, "rev-vdW-DF2": -0.44, "RPBE-D3": -0.44, "HSE06-D3": -0.66, "ωB97M-V": -0.53}, {"member": "HBr", "note": "0.6 per nm²; no bond to the surface; the search also met a lower product of a reaction, at -2.18 eV in r²SCAN+rVV10; its class is unchecked against measurements", "r²SCAN+rVV10": -0.37, "rev-vdW-DF2": -0.32, "RPBE-D3": -0.34, "HSE06-D3": -0.39, "ωB97M-V": -0.35}], "agreement": {"margin": 0.05, "all methods": {"on_each_member's_sign": {"agree": 3, "disagree": 0}, "on_each_pair's_order": {"agree": 2, "disagree": 1}}, "rev-vdW-DF2 against r²SCAN+rVV10": {"on_each_member's_sign": {"agree": 3, "disagree": 0}, "on_each_pair's_order": {"agree": 2, "disagree": 0, "too_close_to_tell": 1}, "mean_difference": 0.09, "mean_absolute_difference_as_percent_of_the_mean_size": 20.3, "mean_absolute_difference_in_changes_between_members_as_percent_of_their_mean_size": 33.3}, "RPBE-D3 against r²SCAN+rVV10": {"on_each_member's_sign": {"agree": 3, "disagree": 0}, "on_each_pair's_order": {"agree": 2, "disagree": 0, "too_close_to_tell": 1}, "mean_difference": 0.0967, "mean_absolute_difference_as_percent_of_the_mean_size": 21.8, "mean_absolute_difference_in_changes_between_members_as_percent_of_their_mean_size": 66.7}, "HSE06-D3 against r²SCAN+rVV10": {"on_each_member's_sign": {"agree": 3, "disagree": 0}, "on_each_pair's_order": {"agree": 2, "disagree": 0, "too_close_to_tell": 1}, "mean_difference": -0.0633, "mean_absolute_difference_as_percent_of_the_mean_size": 14.3, "mean_absolute_difference_in_changes_between_members_as_percent_of_their_mean_size": 50.0}, "ωB97M-V against r²SCAN+rVV10": {"on_each_member's_sign": {"agree": 3, "disagree": 0}, "on_each_pair's_order": {"agree": 2, "disagree": 0, "too_close_to_tell": 1}, "mean_difference": 0.01, "mean_absolute_difference_as_percent_of_the_mean_size": 3.8, "mean_absolute_difference_in_changes_between_members_as_percent_of_their_mean_size": 16.7}}}]}